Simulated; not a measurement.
{"series": "Thermal ALD on Mo(321) from MoCp(CO)2(NO)", "what_changes": "the co-reactant", "about": "These values are gathered from the members' own records, and the series may have further members that aren't given here. A pair of members is compared in the methods that have both. The methods disagree on it if two put it in opposite orders, each by more than any stated margin, and it's otherwise too close to tell if one is within that margin. Signs are counted likewise. A percentage is null where the mean size is within the margin. Agreement between methods doesn't show that they're right.", "quantities": [{"quantity": "the lowest temperature at which the film grows, limited or not, in K", "methods_and_checks": ["Our own mean-field simulations of thermal ALD on one face of the film, every 25 °C from 50 to 650 °C, with rate constants from plane-wave DFT: rev-vdW-DF2's structures and vibrations, and each functional's single points. Doses are 10 Pa of the precursor for 2 s and 100 Pa of each co-reactant for 10 s. optB88-vdW is close kin to rev-vdW-DF2, and RPBE has no dispersion, which can give a molecule a false barrier to landing. The model has only the film's own surface and buries free carbon only where a quantity says so, so it can miss the decomposition that ends a real window. It assumes that by-products never return, so that an uphill cycle can run, that a dose of Si or B limits itself, and that just one layer of a compound film can react in a cycle, and mixes freely. It also assumes that H and a co-reactant's own species don't crowd the precursor's, though in DFT's layers they do. Many windows rest on that, so a note gives rev-vdW-DF2's value with shared crowding where it differs. Each cycle has its own list of steps, whose choice can change a carbon-bearing precursor's growth hundreds of times, and decide whether there is any. A full layer can jam, since a step's products need their whole size in it, which can give a false lack of growth. Growth can be very sensitive to those sizes: making one residue 7% smaller cut one cycle's a hundredfold, and giving fragments that differ only in H their own sizes, in place of one, moved some onsets by over 200 K, in several functionals alike. Growth counts as the film's where it's near its composition, the precursor doesn't go on depositing with its residues, and no one foreign solid stays favoured, with over one atom a nm² of its foreign elements on the face, through all the doses (in unlimited growth, the precursor's) of the last cycle, or of most of the last ones where they swing. One usually is after some dose, so a real film may be impure. Growth doesn't count as self-limited where a longer dose of the precursor, or of a co-reactant with Al or Zn, was found to raise the deposit steeply, to several layers. All four functionals put every checked deposition from a halide, a carbonyl or RuO4 too far uphill, by about half of its enthalpy's mean size, so a lack of growth, or etching, may be false even where they agree. This model missed our pass mark against published processes (70% of each outcome right, and temperatures within 50 K, better than guessing their median and 75% in order). So did an earlier version, whose cases guided its changes. It ran at its own doses, on flat faces, and is fitted to no case, but wasn't built blind to any. Growth counted, self-limited or not, at any temperature that the paper tried, unless one foreign solid stayed favoured. The figures are rev-vdW-DF2's. Its new cases are too few for a pass. Of 6 processes that grew the metal, it grew it in 3, but all of those are just old cases with one more dose. In 6 that grew an oxide or a nitride, it grew no metal, but nothing else either. For 7 precursors, its temperatures of decomposition were a mean 219 K from the published ones (42% of the absolute temperature; +162 K with its sign), or 120 K (23%; +40 K) if their carbon can become graphite, against 85 K for guessing their median. Many of the published ones are only upper bounds, and one is disputed. On the old cases, which are no test of the changes, it grew the metal in 19 of the 24 that did (RPBE in 4, and rev-vdW-DF2 in 2 if every adsorbate crowds every other), and wrongly in 3 of the 11 that didn't. It was off by 78 K (16%; +58 K) in 18 lowest reported temperatures of growth, against 47 K for guessing, and by 267 K (50%; +255 K) in 8 of decomposition, or 126 K (24%; +37 K) with graphite, against 86 K. Temperatures outside 50 to 650 °C count as those ends, and without graphite 9 of the 15 precursors didn't decompose below 650 °C. Most of the processes that grew the metal burn the ligands of Ru, Rh or Ir, and none confirms the model's growth from a chloride, or of a silicide or an aluminide. The model also missed our pass mark on published processes for Co, Cu, Ni, Pt, W and four nitrides, with no silicide or aluminide among them. They were listed beforehand, but the model was then changed after runs on closely related cycles, and a few weren't calculated. In rev-vdW-DF2 it grew the metal in 13 of 15 that did (7 if every adsorbate crowds every other, and 4 in RPBE), though two of those were only a Cu precursor's own decomposition. The count stayed at 13 until more of nitrogen's steps were added, which made it 14, but that came after these results had been seen, so the gain is no test. It grew the metal in just 2 of 12 more that had been set aside as poorer tests. It grew a conducting nitride in 2 of 10 that did, and only from 450 °C. Of 28 that gave an oxide, another nitride or nothing, it wrongly grew the conductor in 11 (4 with that crowding), and nothing in 14. With O₂ or O₃ as the only co-reactant, all 12 processes of Co, Cu, Ni and W really gave oxides, but it gave the metal in 7. It was off by a mean 122 K (23% of the absolute temperature; +89 K with its sign) in 11 lowest reported temperatures of growth, most of all on the nitrides, against 79 K for guessing their median. In 11 temperatures of decomposition, many only bounds and none on Cu or Ni, it was off by 264 K (51%; +264 K), or 135 K (26%; +84 K) with graphite, against 66 K. Those figures count as 650 °C the 2 that didn't grow below that, and the 7 that didn't decompose (1 with graphite)."], "members": [{"member": "CH3OH", "note": "None up to 923 K in rev-vdW-DF2, r²SCAN+rVV10, optB88-vdW and RPBE. In the model all sites are alike, and each fragment and top has the best place that was found, so on this face every site can act as the step's edge, and the terraces have no paths of their own. The precursor's carbon has no sink in the model's main runs, so any that stays shuts the face, and limits the growth by assumption. A lack of deposition by the precursor alone, or a window's upper end, is therefore no sign that it's stable. In the other limit, if its carbon can also become graphite with no barrier, which may be too easy, the precursor alone first goes on depositing at 525 °C in rev-vdW-DF2. Only bare C atoms and chains become graphite, so any other fragments can jam the face, and delay that by over 100 K. Near or below the simulated amounts of C*, DFT's layers rebuild the face or react, so their saturation is unsure, and a real face may go on reacting."}, {"member": "H2", "note": "None up to 923 K in rev-vdW-DF2, r²SCAN+rVV10, optB88-vdW and RPBE. The cycles already deposit from 673 K in rev-vdW-DF2 (solid C), 698 K in r²SCAN+rVV10 (solid C) and 673 K in optB88-vdW (solid C), and only the favouring of that solid keeps this from counting. How much of it would form wasn't calculated. In the model all sites are alike, and each fragment and top has the best place that was found, so on this face every site can act as the step's edge, and the terraces have no paths of their own. The precursor's carbon has no sink in the model's main runs, so any that stays shuts the face, and limits the growth by assumption. A lack of deposition by the precursor alone, or a window's upper end, is therefore no sign that it's stable. In the other limit, if its carbon can also become graphite with no barrier, which may be too easy, the precursor alone first goes on depositing at 525 °C in rev-vdW-DF2. Only bare C atoms and chains become graphite, so any other fragments can jam the face, and delay that by over 100 K. Near or below the simulated amounts of C*, DFT's layers rebuild the face or react, so their saturation is unsure, and a real face may go on reacting."}, {"member": "H2O", "note": "With shared crowding, none. The cycles already deposit from 498 K in rev-vdW-DF2 (solid C), 523 K in r²SCAN+rVV10 (solid C), 498 K in optB88-vdW (solid C) and 598 K in RPBE (solid Mo2C), and only the favouring of that solid keeps this from counting. How much of it would form wasn't calculated. At 375 °C rev-vdW-DF2 favours solid C after MoCp(CO)2(NO), by 0.77 eV an atom; and MoO2 after H2O, by 0.38 eV an atom. The model keeps such atoms on top, for another dose to remove, so a real film may be less pure, or that solid. In the model all sites are alike, and each fragment and top has the best place that was found, so on this face every site can act as the step's edge, and the terraces have no paths of their own. The precursor's carbon has no sink in the model's main runs, so any that stays shuts the face, and limits the growth by assumption. A lack of deposition by the precursor alone, or a window's upper end, is therefore no sign that it's stable. In the other limit, if its carbon can also become graphite with no barrier, which may be too easy, the precursor alone first goes on depositing at 525 °C in rev-vdW-DF2. Only bare C atoms and chains become graphite, so any other fragments can jam the face, and delay that by over 100 K. Near or below the simulated amounts of C* and O*, DFT's layers rebuild the face or react, so their saturation is unsure, and a real face may go on reacting.", "rev-vdW-DF2": 598.0, "r²SCAN+rVV10": 648.0, "optB88-vdW": 598.0, "RPBE": 648.0}, {"member": "HCOOH", "note": "With shared crowding, none. The cycles already deposit from 673 K in rev-vdW-DF2 (solid C) and 648 K in optB88-vdW (solid C), and only the favouring of that solid keeps this from counting. How much of it would form wasn't calculated. In the model all sites are alike, and each fragment and top has the best place that was found, so on this face every site can act as the step's edge, and the terraces have no paths of their own. The precursor's carbon has no sink in the model's main runs, so any that stays shuts the face, and limits the growth by assumption. A lack of deposition by the precursor alone, or a window's upper end, is therefore no sign that it's stable. In the other limit, if its carbon can also become graphite with no barrier, which may be too easy, the precursor alone first goes on depositing at 525 °C in rev-vdW-DF2. Only bare C atoms and chains become graphite, so any other fragments can jam the face, and delay that by over 100 K. Near or below the simulated amounts of C*, DFT's layers rebuild the face or react, so their saturation is unsure, and a real face may go on reacting.", "rev-vdW-DF2": 698.0, "r²SCAN+rVV10": 698.0, "optB88-vdW": 673.0, "RPBE": 723.0}, {"member": "N2H4", "note": "None up to 923 K in rev-vdW-DF2, r²SCAN+rVV10, optB88-vdW and RPBE. The cycles already deposit from 598 K in rev-vdW-DF2 (solid C), 648 K in r²SCAN+rVV10 (solid C), 598 K in optB88-vdW (solid C) and 773 K in RPBE (solid Mo2C), and only the favouring of that solid keeps this from counting. How much of it would form wasn't calculated. In the model all sites are alike, and each fragment and top has the best place that was found, so on this face every site can act as the step's edge, and the terraces have no paths of their own. The precursor's carbon has no sink in the model's main runs, so any that stays shuts the face, and limits the growth by assumption. A lack of deposition by the precursor alone, or a window's upper end, is therefore no sign that it's stable. In the other limit, if its carbon can also become graphite with no barrier, which may be too easy, the precursor alone first goes on depositing at 525 °C in rev-vdW-DF2. Only bare C atoms and chains become graphite, so any other fragments can jam the face, and delay that by over 100 K. Near or below the simulated amounts of C* and N*, DFT's layers rebuild the face or react, so their saturation is unsure, and a real face may go on reacting."}, {"member": "NH3", "note": "None up to 923 K in rev-vdW-DF2, r²SCAN+rVV10, optB88-vdW and RPBE. The cycles already deposit from 723 K in rev-vdW-DF2 (solid C), 723 K in r²SCAN+rVV10 (solid C) and 698 K in optB88-vdW (solid C), and only the favouring of that solid keeps this from counting. How much of it would form wasn't calculated. In the model all sites are alike, and each fragment and top has the best place that was found, so on this face every site can act as the step's edge, and the terraces have no paths of their own. The precursor's carbon has no sink in the model's main runs, so any that stays shuts the face, and limits the growth by assumption. A lack of deposition by the precursor alone, or a window's upper end, is therefore no sign that it's stable. In the other limit, if its carbon can also become graphite with no barrier, which may be too easy, the precursor alone first goes on depositing at 525 °C in rev-vdW-DF2. Only bare C atoms and chains become graphite, so any other fragments can jam the face, and delay that by over 100 K. Near or below the simulated amounts of C* and N*, DFT's layers rebuild the face or react, so their saturation is unsure, and a real face may go on reacting."}, {"member": "O2", "note": "With shared crowding, none. The cycles already deposit from 473 K in rev-vdW-DF2 (solid MoO2), 498 K in r²SCAN+rVV10 (solid MoO2), 548 K in optB88-vdW (solid MoO2) and 523 K in RPBE (solid Mo4O11), and only the favouring of that solid keeps this from counting. How much of it would form wasn't calculated. At 350 °C rev-vdW-DF2 favours solid C after MoCp(CO)2(NO), by 0.80 eV an atom; and MoO2 after O2, by 1.55 eV an atom. The model keeps such atoms on top, for another dose to remove, so a real film may be less pure, or that solid. With O2 or O3 alone, all 12 checked published processes of Co, Cu, Ni and W gave oxides, which can't grow in these cycles, so the growth of metallic Mo is probably false. In the model all sites are alike, and each fragment and top has the best place that was found, so on this face every site can act as the step's edge, and the terraces have no paths of their own. The precursor's carbon has no sink in the model's main runs, so any that stays shuts the face, and limits the growth by assumption. A lack of deposition by the precursor alone, or a window's upper end, is therefore no sign that it's stable. In the other limit, if its carbon can also become graphite with no barrier, which may be too easy, the precursor alone first goes on depositing at 525 °C in rev-vdW-DF2. Only bare C atoms and chains become graphite, so any other fragments can jam the face, and delay that by over 100 K. MoO3 leaves as fast as its vapour pressure in the model allows at 300 to 375 °C in RPBE. That rate is an upper bound, and the pressure can be several powers of ten off, so any etching, onset or end of growth there is unsure. At 250 °C in optB88-vdW, where no growth is given, Mo starts to deposit within 200 more cycles, though perhaps not as the pure film. A functional was run so long at one temperature at most, so growth may start late at others too. At 200 °C in rev-vdW-DF2; 275 °C in optB88-vdW the cycles don't settle, but swing, and their mean is given. Such swings need the model's uniform layer, and may not be real. Near or below the simulated amounts of C*, N* and O*, DFT's layers rebuild the face or react, so their saturation is unsure, and a real face may go on reacting.", "rev-vdW-DF2": 573.0, "r²SCAN+rVV10": 648.0, "optB88-vdW": 598.0, "RPBE": 598.0}, {"member": "O2 and then H2", "note": "With shared crowding, 673 K. The cycles already deposit from 473 K in rev-vdW-DF2 (solid MoO2), 498 K in r²SCAN+rVV10 (solid MoO2), 498 K in optB88-vdW (solid MoO2) and 523 K in RPBE (solid Mo4O11), and only the favouring of that solid keeps this from counting. How much of it would form wasn't calculated. At 350 °C rev-vdW-DF2 favours solid C after MoCp(CO)2(NO), by 0.80 eV an atom; and MoO2 after O2, by 1.55 eV an atom; and MoO2 after H2, by 0.41 eV an atom. The model keeps such atoms on top, for another dose to remove, so a real film may be less pure, or that solid. In the model all sites are alike, and each fragment and top has the best place that was found, so on this face every site can act as the step's edge, and the terraces have no paths of their own. The precursor's carbon has no sink in the model's main runs, so any that stays shuts the face, and limits the growth by assumption. A lack of deposition by the precursor alone, or a window's upper end, is therefore no sign that it's stable. In the other limit, if its carbon can also become graphite with no barrier, which may be too easy, the precursor alone first goes on depositing at 525 °C in rev-vdW-DF2. Only bare C atoms and chains become graphite, so any other fragments can jam the face, and delay that by over 100 K. MoO3 leaves as fast as its vapour pressure in the model allows at 325 to 375 °C in RPBE. That rate is an upper bound, and the pressure can be several powers of ten off, so any etching, onset or end of growth there is unsure. At 175 °C in rev-vdW-DF2; 200 °C in r²SCAN+rVV10; 175 to 250 °C in optB88-vdW the cycles don't settle, but swing, and their mean is given. Such swings need the model's uniform layer, and may not be real. Up to 400 °C the film is etched as MoO3 in only some functionals (350 °C in RPBE), so that may be their error. At 350 °C that gas's vapour pressure is about 1e-16 Pa in rev-vdW-DF2, 1e-20 Pa in r²SCAN+rVV10, 1e-17 Pa in optB88-vdW and 1e-5 Pa in RPBE. Near or below the simulated amounts of C*, N* and O*, DFT's layers rebuild the face or react, so their saturation is unsure, and a real face may go on reacting.", "rev-vdW-DF2": 573.0, "r²SCAN+rVV10": 648.0, "optB88-vdW": 598.0, "RPBE": 598.0}, {"member": "O3", "note": "With shared crowding, none. The cycles already deposit from 548 K in rev-vdW-DF2 (solid MoO2), 498 K in r²SCAN+rVV10 (solid MoO2), 548 K in optB88-vdW (solid MoO2) and 523 K in RPBE (solid Mo4O11), and only the favouring of that solid keeps this from counting. How much of it would form wasn't calculated. At 350 °C rev-vdW-DF2 favours solid C after MoCp(CO)2(NO), by 0.80 eV an atom; and MoO2 after O3, by 1.69 eV an atom. The model keeps such atoms on top, for another dose to remove, so a real film may be less pure, or that solid. With O2 or O3 alone, all 12 checked published processes of Co, Cu, Ni and W gave oxides, which can't grow in these cycles, so the growth of metallic Mo is probably false. In the model all sites are alike, and each fragment and top has the best place that was found, so on this face every site can act as the step's edge, and the terraces have no paths of their own. The precursor's carbon has no sink in the model's main runs, so any that stays shuts the face, and limits the growth by assumption. A lack of deposition by the precursor alone, or a window's upper end, is therefore no sign that it's stable. In the other limit, if its carbon can also become graphite with no barrier, which may be too easy, the precursor alone first goes on depositing at 525 °C in rev-vdW-DF2. Only bare C atoms and chains become graphite, so any other fragments can jam the face, and delay that by over 100 K. MoO3 leaves as fast as its vapour pressure in the model allows at 300 to 375 °C in RPBE. That rate is an upper bound, and the pressure can be several powers of ten off, so any etching, onset or end of growth there is unsure. At 150 to 175 °C in rev-vdW-DF2; 225 °C in r²SCAN+rVV10; 275 °C in optB88-vdW the cycles don't settle, but swing, and their mean is given. Such swings need the model's uniform layer, and may not be real. Near or below the simulated amounts of C*, NO* and O*, DFT's layers rebuild the face or react, so their saturation is unsure, and a real face may go on reacting.", "rev-vdW-DF2": 573.0, "r²SCAN+rVV10": 648.0, "optB88-vdW": 598.0, "RPBE": 598.0}, {"member": "O3 and then H2", "note": "With shared crowding, 698 K. The cycles already deposit from 473 K in rev-vdW-DF2 (solid MoO2), 498 K in r²SCAN+rVV10 (solid MoO2), 473 K in optB88-vdW (solid MoO2) and 523 K in RPBE (solid Mo4O11), and only the favouring of that solid keeps this from counting. How much of it would form wasn't calculated. At 350 °C rev-vdW-DF2 favours solid C after MoCp(CO)2(NO), by 0.80 eV an atom; and MoO2 after O3, by 1.69 eV an atom; and MoO2 after H2, by 0.41 eV an atom. The model keeps such atoms on top, for another dose to remove, so a real film may be less pure, or that solid. In the model all sites are alike, and each fragment and top has the best place that was found, so on this face every site can act as the step's edge, and the terraces have no paths of their own. The precursor's carbon has no sink in the model's main runs, so any that stays shuts the face, and limits the growth by assumption. A lack of deposition by the precursor alone, or a window's upper end, is therefore no sign that it's stable. In the other limit, if its carbon can also become graphite with no barrier, which may be too easy, the precursor alone first goes on depositing at 525 °C in rev-vdW-DF2. Only bare C atoms and chains become graphite, so any other fragments can jam the face, and delay that by over 100 K. MoO3 leaves as fast as its vapour pressure in the model allows at 325 to 375 °C in RPBE. That rate is an upper bound, and the pressure can be several powers of ten off, so any etching, onset or end of growth there is unsure. At 175 °C in rev-vdW-DF2; 200 to 225 °C in r²SCAN+rVV10; 200 and 275 °C in optB88-vdW the cycles don't settle, but swing, and their mean is given. Such swings need the model's uniform layer, and may not be real. Up to 400 °C the film is etched as MoO3 in only some functionals (350 °C in RPBE), so that may be their error. At 350 °C that gas's vapour pressure is about 1e-16 Pa in rev-vdW-DF2, 1e-20 Pa in r²SCAN+rVV10, 1e-17 Pa in optB88-vdW and 1e-5 Pa in RPBE. Near or below the simulated amounts of C*, N* and O*, DFT's layers rebuild the face or react, so their saturation is unsure, and a real face may go on reacting.", "rev-vdW-DF2": 573.0, "r²SCAN+rVV10": 648.0, "optB88-vdW": 598.0, "RPBE": 598.0}], "agreement": {"margin": 25.0, "all methods but RPBE": {"on_each_member's_sign": {"agree": 6, "disagree": 0}, "on_each_pair's_order": {"agree": 5, "disagree": 0, "too_close_to_tell": 10}}, "all methods": {"on_each_member's_sign": {"agree": 6, "disagree": 0}, "on_each_pair's_order": {"agree": 5, "disagree": 0, "too_close_to_tell": 10}}, "r²SCAN+rVV10 against rev-vdW-DF2": {"on_each_member's_sign": {"agree": 6, "disagree": 0}, "on_each_pair's_order": {"agree": 5, "disagree": 0, "too_close_to_tell": 10}, "mean_difference": 58.3, "mean_absolute_difference_as_percent_of_the_mean_size": 9.8, "mean_absolute_difference_in_changes_between_members_as_percent_of_their_mean_size": 64.3}, "optB88-vdW against rev-vdW-DF2": {"on_each_member's_sign": {"agree": 6, "disagree": 0}, "on_each_pair's_order": {"agree": 5, "disagree": 0, "too_close_to_tell": 10}, "mean_difference": 12.5, "mean_absolute_difference_as_percent_of_the_mean_size": 3.5, "mean_absolute_difference_in_changes_between_members_as_percent_of_their_mean_size": 46.4}, "RPBE against rev-vdW-DF2": {"on_each_member's_sign": {"agree": 6, "disagree": 0}, "on_each_pair's_order": {"agree": 5, "disagree": 0, "too_close_to_tell": 10}, "mean_difference": 29.2, "mean_absolute_difference_as_percent_of_the_mean_size": 4.9, "mean_absolute_difference_in_changes_between_members_as_percent_of_their_mean_size": 17.9}}}, {"quantity": "the width of the film's window of self-limited growth up to 400 °C, in K (25 for each temperature in it)", "methods_and_checks": ["Our own mean-field simulations of thermal ALD on one face of the film, every 25 °C from 50 to 650 °C, with rate constants from plane-wave DFT: rev-vdW-DF2's structures and vibrations, and each functional's single points. Doses are 10 Pa of the precursor for 2 s and 100 Pa of each co-reactant for 10 s. optB88-vdW is close kin to rev-vdW-DF2, and RPBE has no dispersion, which can give a molecule a false barrier to landing. The model has only the film's own surface and buries free carbon only where a quantity says so, so it can miss the decomposition that ends a real window. It assumes that by-products never return, so that an uphill cycle can run, that a dose of Si or B limits itself, and that just one layer of a compound film can react in a cycle, and mixes freely. It also assumes that H and a co-reactant's own species don't crowd the precursor's, though in DFT's layers they do. Many windows rest on that, so a note gives rev-vdW-DF2's value with shared crowding where it differs. Each cycle has its own list of steps, whose choice can change a carbon-bearing precursor's growth hundreds of times, and decide whether there is any. A full layer can jam, since a step's products need their whole size in it, which can give a false lack of growth. Growth can be very sensitive to those sizes: making one residue 7% smaller cut one cycle's a hundredfold, and giving fragments that differ only in H their own sizes, in place of one, moved some onsets by over 200 K, in several functionals alike. Growth counts as the film's where it's near its composition, the precursor doesn't go on depositing with its residues, and no one foreign solid stays favoured, with over one atom a nm² of its foreign elements on the face, through all the doses (in unlimited growth, the precursor's) of the last cycle, or of most of the last ones where they swing. One usually is after some dose, so a real film may be impure. Growth doesn't count as self-limited where a longer dose of the precursor, or of a co-reactant with Al or Zn, was found to raise the deposit steeply, to several layers. All four functionals put every checked deposition from a halide, a carbonyl or RuO4 too far uphill, by about half of its enthalpy's mean size, so a lack of growth, or etching, may be false even where they agree. This model missed our pass mark against published processes (70% of each outcome right, and temperatures within 50 K, better than guessing their median and 75% in order). So did an earlier version, whose cases guided its changes. It ran at its own doses, on flat faces, and is fitted to no case, but wasn't built blind to any. Growth counted, self-limited or not, at any temperature that the paper tried, unless one foreign solid stayed favoured. The figures are rev-vdW-DF2's. Its new cases are too few for a pass. Of 6 processes that grew the metal, it grew it in 3, but all of those are just old cases with one more dose. In 6 that grew an oxide or a nitride, it grew no metal, but nothing else either. For 7 precursors, its temperatures of decomposition were a mean 219 K from the published ones (42% of the absolute temperature; +162 K with its sign), or 120 K (23%; +40 K) if their carbon can become graphite, against 85 K for guessing their median. Many of the published ones are only upper bounds, and one is disputed. On the old cases, which are no test of the changes, it grew the metal in 19 of the 24 that did (RPBE in 4, and rev-vdW-DF2 in 2 if every adsorbate crowds every other), and wrongly in 3 of the 11 that didn't. It was off by 78 K (16%; +58 K) in 18 lowest reported temperatures of growth, against 47 K for guessing, and by 267 K (50%; +255 K) in 8 of decomposition, or 126 K (24%; +37 K) with graphite, against 86 K. Temperatures outside 50 to 650 °C count as those ends, and without graphite 9 of the 15 precursors didn't decompose below 650 °C. Most of the processes that grew the metal burn the ligands of Ru, Rh or Ir, and none confirms the model's growth from a chloride, or of a silicide or an aluminide. The model also missed our pass mark on published processes for Co, Cu, Ni, Pt, W and four nitrides, with no silicide or aluminide among them. They were listed beforehand, but the model was then changed after runs on closely related cycles, and a few weren't calculated. In rev-vdW-DF2 it grew the metal in 13 of 15 that did (7 if every adsorbate crowds every other, and 4 in RPBE), though two of those were only a Cu precursor's own decomposition. The count stayed at 13 until more of nitrogen's steps were added, which made it 14, but that came after these results had been seen, so the gain is no test. It grew the metal in just 2 of 12 more that had been set aside as poorer tests. It grew a conducting nitride in 2 of 10 that did, and only from 450 °C. Of 28 that gave an oxide, another nitride or nothing, it wrongly grew the conductor in 11 (4 with that crowding), and nothing in 14. With O₂ or O₃ as the only co-reactant, all 12 processes of Co, Cu, Ni and W really gave oxides, but it gave the metal in 7. It was off by a mean 122 K (23% of the absolute temperature; +89 K with its sign) in 11 lowest reported temperatures of growth, most of all on the nitrides, against 79 K for guessing their median. In 11 temperatures of decomposition, many only bounds and none on Cu or Ni, it was off by 264 K (51%; +264 K), or 135 K (26%; +84 K) with graphite, against 66 K. Those figures count as 650 °C the 2 that didn't grow below that, and the 7 that didn't decompose (1 with graphite)."], "members": [{"member": "CH3OH", "note": "In the model all sites are alike, and each fragment and top has the best place that was found, so on this face every site can act as the step's edge, and the terraces have no paths of their own. The precursor's carbon has no sink in the model's main runs, so any that stays shuts the face, and limits the growth by assumption. A lack of deposition by the precursor alone, or a window's upper end, is therefore no sign that it's stable. In the other limit, if its carbon can also become graphite with no barrier, which may be too easy, the precursor alone first goes on depositing at 525 °C in rev-vdW-DF2. Only bare C atoms and chains become graphite, so any other fragments can jam the face, and delay that by over 100 K. Near or below the simulated amounts of C*, DFT's layers rebuild the face or react, so their saturation is unsure, and a real face may go on reacting.", "rev-vdW-DF2": 0.0, "r²SCAN+rVV10": 0.0, "optB88-vdW": 0.0, "RPBE": 0.0}, {"member": "H2", "note": "In the model all sites are alike, and each fragment and top has the best place that was found, so on this face every site can act as the step's edge, and the terraces have no paths of their own. The precursor's carbon has no sink in the model's main runs, so any that stays shuts the face, and limits the growth by assumption. A lack of deposition by the precursor alone, or a window's upper end, is therefore no sign that it's stable. In the other limit, if its carbon can also become graphite with no barrier, which may be too easy, the precursor alone first goes on depositing at 525 °C in rev-vdW-DF2. Only bare C atoms and chains become graphite, so any other fragments can jam the face, and delay that by over 100 K. Near or below the simulated amounts of C*, DFT's layers rebuild the face or react, so their saturation is unsure, and a real face may go on reacting.", "rev-vdW-DF2": 0.0, "r²SCAN+rVV10": 0.0, "optB88-vdW": 0.0, "RPBE": 0.0}, {"member": "H2O", "note": "With shared crowding, 0 K. At 375 °C rev-vdW-DF2 favours solid C after MoCp(CO)2(NO), by 0.77 eV an atom; and MoO2 after H2O, by 0.38 eV an atom. The model keeps such atoms on top, for another dose to remove, so a real film may be less pure, or that solid. In the model all sites are alike, and each fragment and top has the best place that was found, so on this face every site can act as the step's edge, and the terraces have no paths of their own. The precursor's carbon has no sink in the model's main runs, so any that stays shuts the face, and limits the growth by assumption. A lack of deposition by the precursor alone, or a window's upper end, is therefore no sign that it's stable. In the other limit, if its carbon can also become graphite with no barrier, which may be too easy, the precursor alone first goes on depositing at 525 °C in rev-vdW-DF2. Only bare C atoms and chains become graphite, so any other fragments can jam the face, and delay that by over 100 K. Near or below the simulated amounts of C* and O*, DFT's layers rebuild the face or react, so their saturation is unsure, and a real face may go on reacting.", "rev-vdW-DF2": 100.0, "r²SCAN+rVV10": 50.0, "optB88-vdW": 100.0, "RPBE": 50.0}, {"member": "HCOOH", "note": "In the model all sites are alike, and each fragment and top has the best place that was found, so on this face every site can act as the step's edge, and the terraces have no paths of their own. The precursor's carbon has no sink in the model's main runs, so any that stays shuts the face, and limits the growth by assumption. A lack of deposition by the precursor alone, or a window's upper end, is therefore no sign that it's stable. In the other limit, if its carbon can also become graphite with no barrier, which may be too easy, the precursor alone first goes on depositing at 525 °C in rev-vdW-DF2. Only bare C atoms and chains become graphite, so any other fragments can jam the face, and delay that by over 100 K. Near or below the simulated amounts of C*, DFT's layers rebuild the face or react, so their saturation is unsure, and a real face may go on reacting.", "rev-vdW-DF2": 0.0, "r²SCAN+rVV10": 0.0, "optB88-vdW": 25.0, "RPBE": 0.0}, {"member": "N2H4", "note": "In the model all sites are alike, and each fragment and top has the best place that was found, so on this face every site can act as the step's edge, and the terraces have no paths of their own. The precursor's carbon has no sink in the model's main runs, so any that stays shuts the face, and limits the growth by assumption. A lack of deposition by the precursor alone, or a window's upper end, is therefore no sign that it's stable. In the other limit, if its carbon can also become graphite with no barrier, which may be too easy, the precursor alone first goes on depositing at 525 °C in rev-vdW-DF2. Only bare C atoms and chains become graphite, so any other fragments can jam the face, and delay that by over 100 K. Near or below the simulated amounts of C* and N*, DFT's layers rebuild the face or react, so their saturation is unsure, and a real face may go on reacting.", "rev-vdW-DF2": 0.0, "r²SCAN+rVV10": 0.0, "optB88-vdW": 0.0, "RPBE": 0.0}, {"member": "NH3", "note": "In the model all sites are alike, and each fragment and top has the best place that was found, so on this face every site can act as the step's edge, and the terraces have no paths of their own. The precursor's carbon has no sink in the model's main runs, so any that stays shuts the face, and limits the growth by assumption. A lack of deposition by the precursor alone, or a window's upper end, is therefore no sign that it's stable. In the other limit, if its carbon can also become graphite with no barrier, which may be too easy, the precursor alone first goes on depositing at 525 °C in rev-vdW-DF2. Only bare C atoms and chains become graphite, so any other fragments can jam the face, and delay that by over 100 K. Near or below the simulated amounts of C* and N*, DFT's layers rebuild the face or react, so their saturation is unsure, and a real face may go on reacting.", "rev-vdW-DF2": 0.0, "r²SCAN+rVV10": 0.0, "optB88-vdW": 0.0, "RPBE": 0.0}, {"member": "O2", "note": "With shared crowding, 0 K. At 350 °C rev-vdW-DF2 favours solid C after MoCp(CO)2(NO), by 0.80 eV an atom; and MoO2 after O2, by 1.55 eV an atom. The model keeps such atoms on top, for another dose to remove, so a real film may be less pure, or that solid. With O2 or O3 alone, all 12 checked published processes of Co, Cu, Ni and W gave oxides, which can't grow in these cycles, so the growth of metallic Mo is probably false. In the model all sites are alike, and each fragment and top has the best place that was found, so on this face every site can act as the step's edge, and the terraces have no paths of their own. The precursor's carbon has no sink in the model's main runs, so any that stays shuts the face, and limits the growth by assumption. A lack of deposition by the precursor alone, or a window's upper end, is therefore no sign that it's stable. In the other limit, if its carbon can also become graphite with no barrier, which may be too easy, the precursor alone first goes on depositing at 525 °C in rev-vdW-DF2. Only bare C atoms and chains become graphite, so any other fragments can jam the face, and delay that by over 100 K. MoO3 leaves as fast as its vapour pressure in the model allows at 300 to 375 °C in RPBE. That rate is an upper bound, and the pressure can be several powers of ten off, so any etching, onset or end of growth there is unsure. At 250 °C in optB88-vdW, where no growth is given, Mo starts to deposit within 200 more cycles, though perhaps not as the pure film. A functional was run so long at one temperature at most, so growth may start late at others too. At 200 °C in rev-vdW-DF2; 275 °C in optB88-vdW the cycles don't settle, but swing, and their mean is given. Such swings need the model's uniform layer, and may not be real. Near or below the simulated amounts of C*, N* and O*, DFT's layers rebuild the face or react, so their saturation is unsure, and a real face may go on reacting.", "rev-vdW-DF2": 125.0, "r²SCAN+rVV10": 50.0, "optB88-vdW": 100.0, "RPBE": 100.0}, {"member": "O2 and then H2", "note": "With shared crowding, 25 K. At 350 °C rev-vdW-DF2 favours solid C after MoCp(CO)2(NO), by 0.80 eV an atom; and MoO2 after O2, by 1.55 eV an atom; and MoO2 after H2, by 0.41 eV an atom. The model keeps such atoms on top, for another dose to remove, so a real film may be less pure, or that solid. In the model all sites are alike, and each fragment and top has the best place that was found, so on this face every site can act as the step's edge, and the terraces have no paths of their own. The precursor's carbon has no sink in the model's main runs, so any that stays shuts the face, and limits the growth by assumption. A lack of deposition by the precursor alone, or a window's upper end, is therefore no sign that it's stable. In the other limit, if its carbon can also become graphite with no barrier, which may be too easy, the precursor alone first goes on depositing at 525 °C in rev-vdW-DF2. Only bare C atoms and chains become graphite, so any other fragments can jam the face, and delay that by over 100 K. MoO3 leaves as fast as its vapour pressure in the model allows at 325 to 375 °C in RPBE. That rate is an upper bound, and the pressure can be several powers of ten off, so any etching, onset or end of growth there is unsure. At 175 °C in rev-vdW-DF2; 200 °C in r²SCAN+rVV10; 175 to 250 °C in optB88-vdW the cycles don't settle, but swing, and their mean is given. Such swings need the model's uniform layer, and may not be real. Up to 400 °C the film is etched as MoO3 in only some functionals (350 °C in RPBE), so that may be their error. At 350 °C that gas's vapour pressure is about 1e-16 Pa in rev-vdW-DF2, 1e-20 Pa in r²SCAN+rVV10, 1e-17 Pa in optB88-vdW and 1e-5 Pa in RPBE. Near or below the simulated amounts of C*, N* and O*, DFT's layers rebuild the face or react, so their saturation is unsure, and a real face may go on reacting.", "rev-vdW-DF2": 125.0, "r²SCAN+rVV10": 50.0, "optB88-vdW": 100.0, "RPBE": 25.0}, {"member": "O3", "note": "With shared crowding, 0 K. At 350 °C rev-vdW-DF2 favours solid C after MoCp(CO)2(NO), by 0.80 eV an atom; and MoO2 after O3, by 1.69 eV an atom. The model keeps such atoms on top, for another dose to remove, so a real film may be less pure, or that solid. With O2 or O3 alone, all 12 checked published processes of Co, Cu, Ni and W gave oxides, which can't grow in these cycles, so the growth of metallic Mo is probably false. In the model all sites are alike, and each fragment and top has the best place that was found, so on this face every site can act as the step's edge, and the terraces have no paths of their own. The precursor's carbon has no sink in the model's main runs, so any that stays shuts the face, and limits the growth by assumption. A lack of deposition by the precursor alone, or a window's upper end, is therefore no sign that it's stable. In the other limit, if its carbon can also become graphite with no barrier, which may be too easy, the precursor alone first goes on depositing at 525 °C in rev-vdW-DF2. Only bare C atoms and chains become graphite, so any other fragments can jam the face, and delay that by over 100 K. MoO3 leaves as fast as its vapour pressure in the model allows at 300 to 375 °C in RPBE. That rate is an upper bound, and the pressure can be several powers of ten off, so any etching, onset or end of growth there is unsure. At 150 to 175 °C in rev-vdW-DF2; 225 °C in r²SCAN+rVV10; 275 °C in optB88-vdW the cycles don't settle, but swing, and their mean is given. Such swings need the model's uniform layer, and may not be real. Near or below the simulated amounts of C*, NO* and O*, DFT's layers rebuild the face or react, so their saturation is unsure, and a real face may go on reacting.", "rev-vdW-DF2": 125.0, "r²SCAN+rVV10": 50.0, "optB88-vdW": 100.0, "RPBE": 100.0}, {"member": "O3 and then H2", "note": "With shared crowding, 0 K. At 350 °C rev-vdW-DF2 favours solid C after MoCp(CO)2(NO), by 0.80 eV an atom; and MoO2 after O3, by 1.69 eV an atom; and MoO2 after H2, by 0.41 eV an atom. The model keeps such atoms on top, for another dose to remove, so a real film may be less pure, or that solid. In the model all sites are alike, and each fragment and top has the best place that was found, so on this face every site can act as the step's edge, and the terraces have no paths of their own. The precursor's carbon has no sink in the model's main runs, so any that stays shuts the face, and limits the growth by assumption. A lack of deposition by the precursor alone, or a window's upper end, is therefore no sign that it's stable. In the other limit, if its carbon can also become graphite with no barrier, which may be too easy, the precursor alone first goes on depositing at 525 °C in rev-vdW-DF2. Only bare C atoms and chains become graphite, so any other fragments can jam the face, and delay that by over 100 K. MoO3 leaves as fast as its vapour pressure in the model allows at 325 to 375 °C in RPBE. That rate is an upper bound, and the pressure can be several powers of ten off, so any etching, onset or end of growth there is unsure. At 175 °C in rev-vdW-DF2; 200 to 225 °C in r²SCAN+rVV10; 200 and 275 °C in optB88-vdW the cycles don't settle, but swing, and their mean is given. Such swings need the model's uniform layer, and may not be real. Up to 400 °C the film is etched as MoO3 in only some functionals (350 °C in RPBE), so that may be their error. At 350 °C that gas's vapour pressure is about 1e-16 Pa in rev-vdW-DF2, 1e-20 Pa in r²SCAN+rVV10, 1e-17 Pa in optB88-vdW and 1e-5 Pa in RPBE. Near or below the simulated amounts of C*, N* and O*, DFT's layers rebuild the face or react, so their saturation is unsure, and a real face may go on reacting.", "rev-vdW-DF2": 125.0, "r²SCAN+rVV10": 50.0, "optB88-vdW": 100.0, "RPBE": 25.0}], "agreement": {"margin": 25.0, "all methods but RPBE": {"on_each_member's_sign": {"agree": 5, "disagree": 0, "too_close_to_tell": 5}, "on_each_pair's_order": {"agree": 25, "disagree": 0, "too_close_to_tell": 20}}, "all methods": {"on_each_member's_sign": {"agree": 3, "disagree": 0, "too_close_to_tell": 7}, "on_each_pair's_order": {"agree": 15, "disagree": 0, "too_close_to_tell": 30}}, "r²SCAN+rVV10 against rev-vdW-DF2": {"on_each_member's_sign": {"agree": 5, "disagree": 0, "too_close_to_tell": 5}, "on_each_pair's_order": {"agree": 25, "disagree": 0, "too_close_to_tell": 20}, "mean_difference": -35.0, "mean_absolute_difference_as_percent_of_the_mean_size": 58.3, "mean_absolute_difference_in_changes_between_members_as_percent_of_their_mean_size": 59.7}, "optB88-vdW against rev-vdW-DF2": {"on_each_member's_sign": {"agree": 5, "disagree": 0, "too_close_to_tell": 5}, "on_each_pair's_order": {"agree": 25, "disagree": 0, "too_close_to_tell": 20}, "mean_difference": -7.5, "mean_absolute_difference_as_percent_of_the_mean_size": 20.8, "mean_absolute_difference_in_changes_between_members_as_percent_of_their_mean_size": 26.6}, "RPBE against rev-vdW-DF2": {"on_each_member's_sign": {"agree": 3, "disagree": 0, "too_close_to_tell": 7}, "on_each_pair's_order": {"agree": 15, "disagree": 0, "too_close_to_tell": 30}, "mean_difference": -30.0, "mean_absolute_difference_as_percent_of_the_mean_size": 50.0, "mean_absolute_difference_in_changes_between_members_as_percent_of_their_mean_size": 62.9}}}]}